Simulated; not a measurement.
{"formula": "SrAl7", "space_group": "Fm-3m", "property": "orbital make-up of the electronic states", "method": {"name": "r²SCAN, with Löwdin's projections of the states", "program": "our DFT code", "known_error": "In our tests on 61 crystals, our DFT code and VASP agreed within 0.05 eV on a centre and 1 point on a share nine times in ten, but another choice of orbitals often changes a share by 10 to 60% of itself, and typically moves a centre by 0.1 eV, or by 0.3 for an early metal's d and 0.7 for a metal's p."}, "notes": ["Our DFT code projects the states on free atoms' orbitals, made orthogonal by Löwdin's method, and our own script averages over energy, so counts and shares are approximate.", "A shell's centre is the mean energy of the middle 80% of its filled states, over all its element's atoms, and its marks are the means around their 10% and 90% points. Its count includes its share of the bonds, so a formally empty shell has one too.", "Energies are from the Fermi level, and states are counted down to −17 eV. A shell may have gaps between its marks, so its centre is a mean and needn't be a level. Weight in a distant band can pull a mark far out, and the centre too.", "Densities of states are of both spins, and are converged to about 5%, except beside narrow peaks and in dips. Those at the Fermi level are averaged over about 0.1 eV, so beside a steep edge they take in its tail.", "The rest of the states lies in shells that aren't named, such as most elements' outer s, or in no orbital, as between the atoms. Most metals' empty p shells aren't projected on, so their neighbours' counts and shares take in part of that weight.", "The empty d shell of Sr is projected on for the shares, and not for the counts.", "The d shell of Sr is wide enough to take in part of the neighbours' states, so its weight at the Fermi level can be too high."], "values": {"filled_shells": {"Al 3p": {"electrons_per_atom": 2.1, "centre_eV": -3.47, "lower_mark_eV": -7.6, "upper_mark_eV": -0.8}}, "states_at_the_fermi_level_per_eV_per_atom": 0.29, "mean_states_per_eV_per_atom_in_ranges_from_the_fermi_level": {"−1.5 to 0 eV": 0.39, "−0.3 to 0 eV": 0.29, "0 to 0.3 eV": 0.41, "0 to 1.5 eV": 0.44}, "shares_at_the_fermi_level_percent": {"Al 3p": 62, "Sr 4d": 14, "the rest": 24}, "states_at_the_fermi_level_per_eV_per_atom_of_its_element": {"Sr 4d": 0.32, "Al 3p": 0.21}}, "structure": {"cell": {"a": 8.481}, "sites": [["Sr", "4a", 0, 0, 0], ["Al", "4b", 0.5, 0.5, 0.5], ["Al", "24d", 0, 0.25, 0.25]], "relaxed_in": "r²SCAN", "starting_structure": "a guess, made by putting other elements into a known structure and scaling its cell"}, "ground_state": {"method": "r²SCAN", "program": "our DFT code", "energy_above_hull_meV_per_atom": 321, "magnetic_order": "none"}, "notes_on_the_results": {"notes": ["Within 1.5 eV of the Fermi level the density of states, per eV and atom and averaged over about 0.1 eV, is highest (0.62) at the lower end of that range. Within 1.5 eV of the Fermi level it is lowest (0.27) at −0.05 eV."]}, "run_times": {"this_property": ["Our DFT code, r²SCAN single point with density of states, 2 runs (8 atoms, 7×7×7 k-mesh, 14×14×14 k-mesh for the density of states): 12 s each on 4 vCPUs (AMD EPYC).", "Of these, the runs added for the analysis of the shells (methods run: r²SCAN) used 48 vCPU-seconds.", "Of these, the runs added for the analysis of the Fermi level (methods run: r²SCAN) used 48 vCPU-seconds.", "A calculation may also rest on runs that weren't added for it."]}}